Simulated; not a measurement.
{"material": "P-62m Pd₂Si(10-10) on F-43m GaAs(110)", "family": "metals on semiconductors and insulators", "design": {"substrate": "GaAs", "film": "Pd2Si", "fit": 1}, "method": "One abrupt interface between two stoichiometric slabs in vacuum, at 0 K, with the film strained to the substrate. Indices are on the axes of each space group's standard setting. Each crystal was relaxed beforehand in r²SCAN+rVV10 in VASP. The learned potential PET-MAD ranked its faces and endings, and with D3 chose the arrangement, and but for magnetic metals and some other magnets set the film's thinning and inner displacements and each slab's far face, which DFT holds as they are. r²SCAN+rVV10 in our DFT code (PAW, 480 eV, dipole correction) relaxed up to 6 Å on each side of the interface, and the same atoms of each slab alone, for up to three pairs of endings. The values are those of the pair whose joined cell has the lowest energy in that DFT, once their unlike far faces are allowed for. The joined cells have the same atoms, and what one far face costs more than another is taken from single points of the same method, on slabs as wide as one repeat of the ending, which have those far faces, as the potential relaxed them, under the same top. Band edges are those of the unstrained bulk crystals in HSE06, plus any spin–orbit shift, lined up by the atoms' potentials in each slab's middle, and followed to the interface along any field there. The spin–orbit shifts of GaAs are from r²SCAN in VASP.", "check_against_measurements": {"summary": "The barriers were compared with published measurements on 249 pairs, whatever face was measured and with a pair's two barriers related by its measured gap, and were 0.45 eV off for electrons and 0.53 for holes (root mean square), with the largest misses on wide gaps. Their differences between two substrates under one metal beat predicting none, though for electrons only narrowly without the gaps of over 5 eV, but those between two metals on one substrate didn't: they were 0.44 eV off against 0.38, though 70% of those measured at 0.2 eV or more had the right sign. The works were compared with those of 62 pairs, mostly from liquid drops on ceramics or glass and then raised by 28% (the median by which the solid metals' calculated surface energies exceed their liquids' measured surface tensions), and were 0.76 J/m² too high on average, most of all on nitrides, SiC and diamond, and their differences were worse than predicting none (1.04 against 0.54 J/m²). The dipole is unchecked. Where two metals' barriers were calculated to differ by 0.65 eV or more, the measured difference was typically a third of that, so a ranking of metals is the calculation's, and may not hold in real contacts. The 25 electron barriers that were calculated at 0.6 eV or less, with 1.5 eV or more for holes, were 0.5 eV too low on average. About a fifth of the library was added after this comparison: most of its magnets, ordered alloys and semimetals, every crystal of over 24 atoms, and those with Pr, Nd or a noble gas. Eleven electron barriers with those metals, seven of them Cr's, were then 0.77 eV off, or 0.43 without Cr on BN, which was 2.2 eV too low. Three more were stopped unfinished.", "properties": {"electron barrier": {"bar": "missed, with an error in a change of substrate of 0.63 eV, against a bar of 0.40 and 1.31 for predicting no change", "least_change_taken_as_resolved": "0.65 eV"}, "hole barrier": {"bar": "missed, with an error in a change of substrate of 0.80 eV, against a bar of 0.40 and 1.71 for predicting no change", "least_change_taken_as_resolved": "0.8 eV"}}, "failed": {"a barrier's change between two metals on one substrate": "an error of 0.44 eV, against a bar of 0.40 and 0.38 for predicting no change", "work of separation": "an error in a change of 1.04 J/m², against a bar of 0.45 and 0.54 for predicting no change"}}, "known_limit": "Against measurements of liquid metals on crystals with a gap, this method's works of separation did worse than predicting no change. They are those of ideal, clean faces, and can be many times the measured ones, above all on diamond, SiC and nitrides. Our DFT code often warns that a k-mesh, which is shifted off Γ, lacks the crystal's symmetry. For 107 bulk crystals with that warning, the HSE06 gaps were within 0.1 eV of VASP's. Its effect on the slabs is untested.", "warnings": ["Nothing tests how far the two crystals would react in time, or whether this interface could be grown. Other faces, endings or oxygen contents can give very different values."], "caution": "Some of these results are doubtful; see the notes after them.", "substrate": {"formula": "GaAs", "space_group": "F-43m", "lattice_lengths_A": [5.65, 5.65, 5.65], "face": "(110)", "cells_in_the_ending": 1, "outer_planes_before_relaxing": "GaAs, GaAs at 2.0 Å", "on_the_relaxed_bare_face": "each element's outermost atom lies at a depth of 0.0 Å for As and 0.7 Å for Ga", "hse06_gap_eV": 1.31, "r2scan_rvv10_gap_without_spin_orbit_coupling_eV": 1.02, "spin_orbit_coupling_included": true, "bare_ionisation_energy_eV": 5.17, "bare_electron_affinity_eV": 3.86}, "film": {"formula": "Pd2Si", "space_group": "P-62m", "lattice_lengths_A": [6.466, 6.466, 3.492], "face": "(10-10)", "cells_in_the_ending": 1, "outer_planes_before_relaxing": "Pd, Si at 0.3 Å, Pd at 0.7 Å, Pd₂Si at 2.2 Å", "on_the_relaxed_bare_face": "each element's outermost atom lies at a depth of 0.0 Å for Pd and 0.3 Å for Si", "note": "The lattice lengths are the unstrained crystal's, and the bare levels the strained film's.", "bare_work_function_eV": 4.75}, "fit": "4 cells of Pd₂Si(10-10) on 4 of GaAs(110), in 90.3 Å² and 204 atoms; the film is strained by +4.6% and −4.5% in the plane and +0.5% along its normal", "values": {"electron_barrier_eV": 0.84, "hole_barrier_eV": 0.46, "work_of_separation_J_per_m2": 1.52, "shortest_distance_across_A": 2.46, "interface_dipole_eV": 0.05}, "standard_errors": {}, "definitions": {"electron_barrier_eV": "The substrate's conduction edge less the Fermi level.", "hole_barrier_eV": "The Fermi level less the substrate's valence edge.", "work_of_separation_J_per_m2": "The energy to part the interface into two relaxed slabs, with the film still strained.", "shortest_distance_across_A": "The shortest distance between an atom of the substrate and one of the film.", "interface_dipole_eV": "How far joining raises the film's levels against the substrate's, from where a common vacuum level puts them."}, "search": ["the learned potential PET-MAD, with D3's dispersion, relaxed 48 placings of 3 pairs of endings, and has a work of separation of 1.61 J/m² for this one", "GaAs ends, before relaxing and in one cell of its face, in GaAs, GaAs at 2.0 Å", "Pd₂Si ends, before relaxing and in one cell of its face, in Pd, Si at 0.3 Å, Pd at 0.7 Å, Pd₂Si at 2.2 Å"], "other_endings": null, "bonding": "shortest distance across 2.46 Å (Si–As, the film's atom first); contacts within 1.17 times their covalent radii and 0.7 Å of both atoms' shortest: Si–As 2.2 per nm² at 2.46 Å, Pd–Ga 6.6 per nm² at 2.46–2.77 Å, Pd–As 7.8 per nm² at 2.50–2.94 Å, Si–Ga 2.2 per nm² at 2.55–2.62 Å", "structure": {"cell_A": [[3.995, 5.65, 0.0], [-11.985, 5.65, 0.0], [0.0, 0.0, 53.76]], "symbols": "Ga As Ga As Ga As Ga As Ga As Ga As Ga As Ga As Ga As Ga As Ga As Ga As Ga As Ga As Ga As Ga As Ga As Ga As Ga As Ga As Ga As Ga As Ga As Ga As Ga As Ga As Ga As Ga As Ga As Ga As Ga As Ga As Ga As Ga As Ga As Ga As Ga As Ga As Ga As Ga As Ga As Ga As Ga As Ga As Ga As Ga As Ga As Ga As Pd Si Pd Pd Pd Si Pd Si Pd Pd Si Pd Pd Pd Si Pd Si Pd Pd Si Pd Pd Pd Si Pd Si Pd Pd Si Pd Pd Pd Si Pd Si Pd Pd Si Pd Pd Pd Si Pd Si Pd Pd Si Pd Pd Pd Si Pd Si Pd Pd Si Pd Pd Pd Si Pd Si Pd Pd Si Pd Pd Pd Si Pd Si Pd Pd Si Pd Pd Pd Si Pd Si Pd Pd Si Pd Pd Pd Si Pd Si Pd Pd Si Pd Pd Pd Si Pd Si Pd Pd Si Pd Pd Pd Si Pd Si Pd", "substrate_atoms": 96, "positions_from_the_learned_potential_A": [[-6.0, 8.07, 7.86], [-8.0, 6.88, 7.19], [-7.99, 5.66, 9.34], [-6.0, 9.9, 9.44], [-5.99, 8.46, 11.44], [-7.99, 7.04, 11.41], [-7.99, 5.65, 13.42], [-5.99, 9.89, 13.42], [-5.99, 8.47, 15.42], [-7.99, 7.06, 15.42], [-7.99, 5.65, 17.42], [-5.99, 9.89, 17.42], [-5.99, 8.47, 19.41], [-7.99, 7.06, 19.41], [-7.99, 5.65, 21.41], [-5.99, 9.89, 21.41], [-5.99, 8.47, 23.41], [-7.99, 7.06, 23.41], [-7.97, 5.65, 25.41], [-5.97, 9.89, 25.42], [-5.97, 8.54, 27.48], [-7.96, 7.11, 27.39], [-8.01, 5.96, 29.52], [-5.93, 9.99, 29.46], [-2.0, 8.07, 7.86], [-4.0, 6.88, 7.19], [-4.0, 5.66, 9.34], [-6.0, 4.25, 9.44], [-2.0, 8.46, 11.44], [-4.0, 7.04, 11.41], [-3.99, 5.65, 13.42], [-5.99, 4.24, 13.42], [-2.0, 8.47, 15.42], [-3.99, 7.06, 15.42], [-3.99, 5.65, 17.42], [-5.99, 4.24, 17.42], [-2.0, 8.47, 19.41], [-3.99, 7.06, 19.41], [-3.99, 5.65, 21.41], [-5.99, 4.24, 21.41], [-2.0, 8.47, 23.41], [-3.99, 7.06, 23.41], [-3.99, 5.67, 25.4], [-5.96, 4.24, 25.41], [-1.96, 8.44, 27.38], [-3.97, 7.11, 27.39], [-3.79, 5.75, 29.39], [-5.96, 4.4, 29.29], [-9.99, 8.07, 7.86], [-0.01, 1.23, 7.19], [-0.0, 0.01, 9.34], [1.99, 4.25, 9.44], [-9.99, 8.46, 11.44], [-0.0, 1.39, 11.41], [-11.98, 5.65, 13.42], [2.0, 4.24, 13.42], [2.0, 2.82, 15.42], [0.0, 1.41, 15.42], [0.0, 0.0, 17.42], [2.0, 4.24, 17.42], [2.0, 2.82, 19.41], [0.0, 1.41, 19.41], [3.99, 5.65, 21.41], [2.0, 4.24, 21.41], [2.0, 2.82, 23.41], [-0.0, 1.41, 23.41], [-7.98, 11.27, 25.36], [1.98, 4.26, 25.36], [-10.01, 8.4, 27.25], [-0.04, 1.41, 27.31], [0.01, 0.09, 29.32], [2.08, 4.08, 29.29], [-2.0, 2.42, 7.86], [-0.01, 6.88, 7.19], [-0.0, 5.66, 9.34], [-2.0, 4.25, 9.44], [-2.0, 2.81, 11.44], [-0.0, 7.04, 11.41], [0.0, 5.65, 13.42], [-2.0, 4.24, 13.42], [-2.0, 2.82, 15.42], [-0.0, 7.06, 15.42], [-0.0, 5.65, 17.42], [-2.0, 4.24, 17.42], [-2.0, 2.82, 19.41], [0.0, 7.06, 19.41], [0.0, 5.65, 21.41], [-2.0, 4.24, 21.41], [-2.0, 2.82, 23.41], [-0.0, 7.06, 23.41], [-0.04, 5.65, 25.41], [-2.03, 4.22, 25.43], [-2.05, 2.78, 27.41], [-0.03, 6.97, 27.49], [-0.07, 5.41, 29.41], [-2.13, 3.88, 29.62], [-7.53, 3.74, 46.57], [-5.24, 4.17, 46.3], [-3.44, 2.56, 46.11], [-1.76, 7.92, 44.58], [-6.51, 5.21, 44.43], [0.15, 6.29, 44.63], [-3.49, 2.62, 43.07], [-5.32, 4.11, 42.67], [-7.86, 4.08, 42.29], [-1.32, 7.56, 41.15], [-7.8, 6.29, 40.81], [-5.98, 4.74, 40.44], [-8.28, 4.46, 38.94], [-4.0, 3.09, 38.95], [-2.34, 8.44, 38.95], [-5.98, 4.73, 37.45], [-2.81, 2.06, 37.08], [-1.32, 7.56, 36.75], [-7.92, 4.12, 35.64], [-5.34, 4.05, 35.26], [-3.51, 2.58, 34.81], [-1.68, 7.86, 33.19], [-6.52, 5.02, 33.44], [0.24, 6.27, 33.29], [-3.32, 2.59, 31.65], [-5.27, 4.0, 31.6], [-7.67, 3.82, 31.17], [-0.54, 2.33, 46.57], [1.75, 2.76, 46.3], [-8.43, 6.8, 46.11], [-10.75, 6.51, 44.58], [0.48, 3.79, 44.43], [-8.83, 4.88, 44.63], [-8.48, 6.86, 43.07], [1.67, 2.7, 42.67], [-0.87, 2.67, 42.29], [-10.31, 6.15, 41.15], [-0.81, 4.88, 40.81], [1.01, 3.33, 40.44], [-1.29, 3.04, 38.94], [-8.99, 7.33, 38.95], [0.66, 1.37, 38.95], [1.01, 3.32, 37.45], [-7.8, 6.29, 37.08], [-10.31, 6.15, 36.75], [-0.91, 2.8, 35.65], [1.65, 2.73, 35.2], [-8.39, 6.9, 34.85], [-10.69, 6.46, 33.55], [0.4, 3.6, 33.24], [-8.86, 4.87, 33.34], [-8.44, 6.78, 31.81], [1.79, 2.72, 31.32], [-0.47, 1.97, 31.0], [-5.53, 6.57, 46.57], [-3.24, 6.99, 46.3], [-1.44, 5.39, 46.11], [-3.76, 5.09, 44.58], [-4.52, 8.03, 44.43], [-1.84, 3.47, 44.63], [-1.49, 5.44, 43.07], [-3.32, 6.93, 42.67], [-5.87, 6.91, 42.29], [-3.32, 4.74, 41.15], [-5.8, 9.12, 40.81], [-3.98, 7.56, 40.44], [-6.28, 7.28, 38.94], [-2.0, 5.92, 38.95], [-4.33, 5.61, 38.95], [-3.98, 7.56, 37.45], [-0.81, 4.88, 37.08], [-3.31, 4.73, 36.75], [-5.72, 6.74, 35.51], [-3.26, 7.0, 35.23], [-1.46, 5.5, 34.79], [-3.74, 5.17, 33.22], [-4.41, 8.07, 33.42], [-1.91, 3.57, 33.32], [-1.37, 5.5, 31.67], [-3.29, 7.05, 31.5], [-5.62, 6.52, 31.28], [1.46, 5.15, 46.57], [3.75, 5.58, 46.3], [-6.44, 9.62, 46.11], [-8.75, 9.33, 44.58], [-1.52, 0.97, 44.43], [-6.84, 7.71, 44.63], [-6.48, 9.68, 43.07], [3.67, 5.52, 42.67], [1.13, 5.5, 42.29], [-8.31, 8.97, 41.15], [-2.81, 2.06, 40.81], [-0.99, 0.5, 40.44], [0.71, 5.87, 38.94], [-6.99, 10.15, 38.95], [2.66, 4.2, 38.95], [-0.99, 0.5, 37.45], [-5.8, 9.12, 37.08], [-8.31, 8.97, 36.75], [1.21, 5.3, 35.46], [3.7, 5.47, 35.25], [-6.52, 9.51, 34.77], [-8.85, 9.26, 33.28], [-1.44, 1.13, 33.55], [-6.72, 7.53, 33.3], [-6.47, 9.45, 31.83], [3.84, 5.51, 31.91], [1.49, 5.41, 31.42]], "relaxed_positions_A": [[-6.0, 8.07, 7.86], [-8.0, 6.88, 7.19], [-7.99, 5.66, 9.34], [-6.0, 9.9, 9.44], [-5.99, 8.46, 11.44], [-7.99, 7.04, 11.41], [-7.99, 5.65, 13.42], [-5.99, 9.89, 13.42], [-5.99, 8.47, 15.42], [-7.99, 7.06, 15.42], [-7.99, 5.65, 17.42], [-5.99, 9.89, 17.42], [-5.99, 8.47, 19.41], [-7.99, 7.06, 19.41], [-7.99, 5.65, 21.41], [-5.99, 9.89, 21.41], [-5.99, 8.47, 23.41], [-7.99, 7.06, 23.41], [-7.98, 5.65, 25.42], [-5.98, 9.89, 25.42], [-6.01, 8.56, 27.48], [-7.98, 7.11, 27.39], [-8.09, 6.01, 29.56], [-5.97, 10.01, 29.45], [-2.0, 8.07, 7.86], [-4.0, 6.88, 7.19], [-4.0, 5.66, 9.34], [-6.0, 4.25, 9.44], [-2.0, 8.46, 11.44], [-4.0, 7.04, 11.41], [-3.99, 5.65, 13.42], [-5.99, 4.24, 13.42], [-2.0, 8.47, 15.42], [-3.99, 7.06, 15.42], [-3.99, 5.65, 17.42], [-5.99, 4.24, 17.42], [-2.0, 8.47, 19.41], [-3.99, 7.06, 19.41], [-3.99, 5.65, 21.41], [-5.99, 4.24, 21.41], [-2.0, 8.47, 23.41], [-3.99, 7.06, 23.41], [-4.01, 5.67, 25.4], [-5.98, 4.24, 25.41], [-1.97, 8.45, 27.38], [-4.01, 7.12, 27.37], [-3.85, 5.77, 29.37], [-6.03, 4.41, 29.28], [-9.99, 8.07, 7.86], [-0.01, 1.23, 7.19], [-0.0, 0.01, 9.34], [1.99, 4.25, 9.44], [-9.99, 8.46, 11.44], [-0.0, 1.39, 11.41], [-11.98, 5.65, 13.42], [2.0, 4.24, 13.42], [2.0, 2.82, 15.42], [0.0, 1.41, 15.42], [0.0, 0.0, 17.42], [2.0, 4.24, 17.42], [2.0, 2.82, 19.41], [0.0, 1.41, 19.41], [3.99, 5.65, 21.41], [2.0, 4.24, 21.41], [2.0, 2.82, 23.41], [0.0, 1.41, 23.41], [-7.99, 11.27, 25.36], [1.97, 4.27, 25.36], [-10.02, 8.41, 27.25], [-0.06, 1.44, 27.29], [0.0, 0.17, 29.34], [2.1, 4.14, 29.26], [-2.0, 2.42, 7.86], [-0.01, 6.88, 7.19], [-0.0, 5.66, 9.34], [-2.0, 4.25, 9.44], [-2.0, 2.81, 11.44], [-0.0, 7.04, 11.41], [0.0, 5.65, 13.42], [-2.0, 4.24, 13.42], [-2.0, 2.82, 15.42], [0.0, 7.06, 15.42], [0.0, 5.65, 17.42], [-2.0, 4.24, 17.42], [-2.0, 2.82, 19.41], [0.0, 7.06, 19.41], [0.0, 5.65, 21.41], [-2.0, 4.24, 21.41], [-2.0, 2.82, 23.41], [0.0, 7.06, 23.41], [-0.05, 5.65, 25.42], [-2.04, 4.23, 25.42], [-2.07, 2.79, 27.41], [-0.05, 6.96, 27.5], [-0.1, 5.41, 29.44], [-2.19, 3.93, 29.6], [-7.49, 3.7, 46.61], [-5.21, 4.13, 46.33], [-3.41, 2.52, 46.14], [-1.72, 7.88, 44.61], [-6.48, 5.16, 44.47], [0.19, 6.25, 44.66], [-3.45, 2.58, 43.11], [-5.29, 4.07, 42.7], [-7.83, 4.04, 42.32], [-1.29, 7.52, 41.18], [-7.76, 6.25, 40.84], [-5.95, 4.7, 40.48], [-8.24, 4.41, 38.98], [-3.96, 3.05, 38.98], [-2.3, 8.4, 38.98], [-5.94, 4.69, 37.48], [-2.77, 2.02, 37.12], [-1.28, 7.52, 36.78], [-7.88, 4.09, 35.66], [-5.3, 4.07, 35.27], [-3.49, 2.57, 34.83], [-1.65, 7.85, 33.19], [-6.49, 5.01, 33.43], [0.28, 6.24, 33.29], [-3.27, 2.6, 31.65], [-5.25, 3.96, 31.56], [-7.66, 3.8, 31.18], [-0.5, 2.29, 46.61], [1.78, 2.71, 46.33], [-8.4, 6.76, 46.14], [-10.71, 6.46, 44.61], [0.51, 3.75, 44.47], [-8.8, 4.84, 44.66], [-8.45, 6.82, 43.11], [1.7, 2.66, 42.7], [-0.84, 2.63, 42.32], [-10.27, 6.11, 41.18], [-0.77, 4.84, 40.84], [1.04, 3.29, 40.48], [-1.25, 3.0, 38.98], [-8.96, 7.29, 38.98], [0.7, 1.33, 38.98], [1.05, 3.28, 37.48], [-7.76, 6.25, 37.12], [-10.27, 6.11, 36.78], [-0.9, 2.79, 35.68], [1.7, 2.73, 35.23], [-8.36, 6.85, 34.87], [-10.69, 6.42, 33.66], [0.47, 3.62, 33.29], [-8.83, 4.83, 33.35], [-8.43, 6.8, 31.87], [1.85, 2.76, 31.28], [-0.41, 2.01, 31.13], [-5.5, 6.52, 46.61], [-3.21, 6.95, 46.33], [-1.41, 5.35, 46.14], [-3.72, 5.05, 44.61], [-4.48, 7.99, 44.47], [-1.81, 3.43, 44.66], [-1.45, 5.4, 43.11], [-3.29, 6.89, 42.7], [-5.83, 6.87, 42.32], [-3.28, 4.69, 41.18], [-5.77, 9.08, 40.84], [-3.95, 7.52, 40.48], [-6.24, 7.24, 38.98], [-1.96, 5.87, 38.98], [-4.3, 5.57, 38.98], [-3.95, 7.52, 37.48], [-0.77, 4.84, 37.12], [-3.28, 4.69, 36.78], [-5.69, 6.7, 35.53], [-3.24, 6.96, 35.24], [-1.46, 5.46, 34.8], [-3.72, 5.09, 33.24], [-4.39, 8.01, 33.43], [-1.84, 3.5, 33.33], [-1.34, 5.44, 31.72], [-3.24, 7.0, 31.52], [-5.57, 6.5, 31.29], [1.49, 5.11, 46.61], [3.78, 5.54, 46.33], [-6.4, 9.58, 46.14], [-8.71, 9.29, 44.61], [-1.49, 0.93, 44.47], [-6.8, 7.66, 44.66], [-6.45, 9.64, 43.11], [3.7, 5.48, 42.7], [1.16, 5.46, 42.32], [-8.28, 8.93, 41.18], [-2.77, 2.02, 40.84], [-0.95, 0.46, 40.48], [0.75, 5.83, 38.98], [-6.96, 10.11, 38.98], [2.69, 4.16, 38.98], [-0.95, 0.46, 37.48], [-5.77, 9.08, 37.12], [-8.27, 8.93, 36.78], [1.2, 5.3, 35.53], [3.72, 5.4, 35.29], [-6.47, 9.47, 34.81], [-8.8, 9.26, 33.34], [-1.42, 1.05, 33.59], [-6.7, 7.52, 33.32], [-6.44, 9.44, 31.84], [3.9, 5.51, 31.94], [1.52, 5.45, 31.4]], "largest_force_eV_per_A": 0.024}, "notes_on_the_results": {"warnings": ["The comparison with measurements ranked the pairs of endings by their works of separation less the learned potential's costs of cutting their faces, and wasn't repeated with this ranking."], "why_null": "Values of other_endings that aren't known to be sound are left out."}, "run_times": ["structure search with the learned potential PET-MAD and D3 (204 atoms): 346 s on 16 vCPUs (Intel Xeon).", "r²SCAN+rVV10 potentials and edges of a bulk crystal in our DFT code (2 atoms): 9 s on 16 vCPUs (Intel Xeon).", "HSE06 band edges of a bulk crystal in our DFT code (2 atoms): 11 s on 16 vCPUs (Intel Xeon).", "r²SCAN+rVV10 relaxation of a slab in our DFT code, 7 runs (96 to 204 atoms): 144 to 4,296 s each on 16 vCPUs (AMD EPYC, Intel Xeon).", "r²SCAN+rVV10 single point of a slab in our DFT code, 3 runs (204 atoms): 728 to 1,200 s each on 60 vCPUs (Intel Xeon).", "r²SCAN+rVV10 single point of a slab in our DFT code, 4 runs (96 to 108 atoms): 265 to 533 s each on 16 vCPUs (Intel Xeon).", "r²SCAN+rVV10 single points of two or three slabs that differ in their far faces, for the ranking, in our DFT code, 2 runs (27 to 36 atoms): 196 to 438 s each on 16 vCPUs (Intel Xeon).", "HSE06 band edges of GaAs, at listed points and over the zone, in our DFT code (2 atoms): 12 s on 16 vCPUs (AMD EPYC)."]}